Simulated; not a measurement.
{"formula": "Fr2PdBr6", "space_group": "Fm-3m", "property": "orbital make-up of the electronic states", "method": {"name": "r²SCAN+rVV10, with Löwdin's projections of the states", "program": "our DFT code", "known_error": "In our tests on 61 crystals, our DFT code and VASP agreed within 0.05 eV on a centre and 1 point on a share nine times in ten, but another choice of orbitals often changes a share by 10 to 60% of itself, and typically moves a centre by 0.1 eV, or by 0.3 for an early metal's d and 0.7 for a metal's p."}, "notes": ["Our DFT code projects the states on free atoms' orbitals, made orthogonal by Löwdin's method, and our own script averages over energy, so counts and shares are approximate.", "A shell's centre is the mean energy of the middle 80% of its filled states, over all its element's atoms, and its marks are the means around their 10% and 90% points. Its count includes its share of the bonds, so a formally empty shell has one too.", "Energies are from the valence-band top, and states are counted down to −12 eV, or −17 for Br 4p. A shell may have gaps between its marks, so its centre is a mean and needn't be a level. Weight in a distant band can pull a mark far out, and the centre too.", "The shares of the highest filled and the lowest empty state are means over any states that are degenerate with them. Those within 0.3 eV can differ, since a flatter band nearby can outweigh that state.", "The rest of the states lies in shells that aren't named, such as most elements' outer s, or in no orbital, as between the atoms. Most metals' empty p shells aren't projected on, so their neighbours' counts and shares take in part of that weight.", "These states are calculated without spin–orbit coupling, which would split Br 4p.", "The remaining notes are on the crystal's structure and ground state.", "Rough estimates, from structures that learned potentials relaxed, put some other structures of this formula higher, and DFT didn't calculate them.", "Nearly all the compounds of Fr from which the hull is built are copies of like elements' compounds, so a missing competing phase is likelier than usual."], "caution": "The crystal's structure or ground state is in some doubt; see the notes after the results.", "values": {"filled_shells": {"Pd 4d": {"electrons_per_atom": 8.5, "centre_eV": -3.4, "lower_mark_eV": -4.3, "upper_mark_eV": -0.8}, "Br 4p": {"electrons_per_atom": 5.4, "centre_eV": -1.32, "lower_mark_eV": -3.8, "upper_mark_eV": -0.3}}, "shares_within_0.3_eV_of_the_valence_band_top_percent": {"Br 4p": 98, "the rest": 1}, "shares_within_0.3_eV_of_the_conduction_band_bottom_percent": {"Br 4p": 63, "Pd 4d": 33, "the rest": 5}, "shares_of_the_highest_filled_state_percent": {"Br 4p": 100}, "shares_of_the_lowest_empty_state_percent": {"Br 4p": 60, "Pd 4d": 35, "the rest": 5}}, "structure": {"cell": {"a": 10.712}, "sites": [["Fr", "8c", 0.25, 0.25, 0.25], ["Pd", "4a", 0, 0, 0], ["Br", "24e", 0.2329, 0, 0]], "relaxed_in": "r²SCAN+rVV10", "starting_structure": "a guess, made by putting other elements into another crystal's structure, with its cell estimated from like compounds, by learned potentials and a fit to DFT's volumes"}, "ground_state": {"method": "r²SCAN+rVV10", "program": "our DFT code", "energy_above_hull_meV_per_atom": 0, "magnetic_order": "none"}, "notes_on_the_results": {"notes": ["The remaining notes are on the crystal's structure and ground state.", "In our tests on compounds of Rh, Ir, Pd, Pt or Au with oxygen or a halogen, so narrow a gap in r²SCAN+rVV10 was typically 45 to 65% narrower than HSE06's, which may itself be too wide."]}, "run_times": {"this_property": ["Our DFT code, r²SCAN+rVV10 single point with density of states (9 atoms, 5×5×5 k-mesh, 9×9×9 k-mesh for the density of states): 16 s on 16 vCPUs (Intel Xeon)."]}}